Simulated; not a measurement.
{"material": "P4₂/nmc HfO₂(101) on R-3m RbSmO₂(0001)", "family": "junctions of semiconductors and insulators", "design": {"substrate": "RbSmO2", "film": "HfO2 P4_2/nmc", "fit": 1}, "method": "One abrupt interface between two stoichiometric slabs in vacuum, at 0 K, with the film strained to the substrate. Indices are on the axes of each space group's standard setting. Each crystal was relaxed beforehand in r²SCAN+rVV10 in VASP. The learned potential PET-MAD ranked its faces and endings, and with D3 chose the arrangement, and but for magnetic metals and some other magnets set the film's thinning and inner displacements and each slab's far face, which DFT holds as they are. r²SCAN+rVV10 in our DFT code (PAW, 480 eV, dipole correction) relaxed up to 6 Å on each side of the interface, and the same atoms of each slab alone, for up to three pairs of endings. The values are those of the pair with the highest work of separation less the cost of its two cuts, which is the potential's less what the bare slabs gain in DFT. Band edges are those of the unstrained bulk crystals in HSE06, plus any spin–orbit shift from r²SCAN in VASP, lined up by the atoms' potentials in each slab's middle, and followed to the interface along any field there.", "check_against_measurements": {"summary": "The valence offsets were compared with published measurements on 103 pairs, whatever face was measured, and the conduction offsets on 40, many of them derived from measured gaps. They were 0.91 and 0.93 eV off (root mean square). Half of the valence offsets were within 0.38 eV, but 19 missed by over 1 eV, and the worst by 3.9 eV. Sorted afterwards, those with a face that is said to be made neutral by a partly filled plane, or with a warning of a field, did no better than predicting no change, and those with a gap of over 6 eV were about 1.2 eV off. The work and the dipole are unchecked. About a fifth of the library was added after this comparison: most of its magnets, ordered alloys and semimetals, every crystal of over 24 atoms, and those with Pr, Nd or a noble gas.", "properties": {"valence offset": {"bar": "missed, with a mean error in a change of 0.92 eV, against a bar of 0.35 and 1.76 for predicting no change", "least_change_taken_as_resolved": "0.95 eV"}, "conduction offset": {"bar": "missed, with a mean error in a change of 0.70 eV, against a bar of 0.35 and 1.42 for predicting no change", "least_change_taken_as_resolved": "0.95 eV"}}}, "known_limit": "Where our DFT code holds a lanthanide's 4f shell in the core, it uses pslibrary's PAW files with an added f projector. That projector was set by agreement with VASP, so a repeat in VASP isn't wholly independent.", "warnings": ["The 4f electrons of Sm are held in the core, as for a trivalent atom, by pslibrary's PAW files with an added f projector that was set by agreement with VASP.", "Nothing tests how far the two crystals would react in time, or whether this interface could be grown. Other faces, endings or oxygen contents can give very different values."], "caution": "Some of these results are doubtful; see the notes after them.", "substrate": {"formula": "RbSmO2", "space_group": "R-3m", "lattice_lengths_A": [3.572, 3.572, 19.51], "face": "(0001)", "cells_in_the_ending": 2, "outer_planes_before_relaxing": "Rb, O₂ at 2.1 Å", "on_the_relaxed_bare_face": "each element's outermost atom lies at a depth of 0.0 Å for Rb, 1.7 Å for O and 2.9 Å for Sm", "hse06_gap_eV": 4.88, "r2scan_rvv10_gap_without_spin_orbit_coupling_eV": 3.89, "spin_orbit_coupling_included": true, "bare_ionisation_energy_eV": 2.38, "bare_electron_affinity_eV": -2.51}, "film": {"formula": "HfO2", "space_group": "P4_2/nmc", "lattice_lengths_A": [3.564, 3.564, 5.152], "face": "(101)", "cells_in_the_ending": 1, "outer_planes_before_relaxing": "O₂, Hf₂ at 0.9 Å, O₂ at 1.6 Å, O₂ at 3.1 Å", "on_the_relaxed_bare_face": "each element's outermost atom lies at a depth of 0.0 Å for O and 0.9 Å for Hf", "note": "The lattice lengths are the unstrained crystal's, and the bare levels the strained film's.", "hse06_gap_eV": 6.3, "r2scan_rvv10_gap_without_spin_orbit_coupling_eV": 5.16, "spin_orbit_coupling_included": true, "bare_ionisation_energy_eV": 8.35, "bare_electron_affinity_eV": 2.05}, "fit": "1 cell of HfO₂(101) on 2 of RbSmO₂(0001), with [010] along [11-20], in 22.1 Å² and 66 atoms; the film is strained by +0.2% and −1.2% in the plane and +1.1% along its normal", "values": {"valence_offset_eV": -5.25, "conduction_offset_eV": -3.83, "work_of_separation_J_per_m2": 0.26, "shortest_distance_across_A": 3.23, "interface_dipole_eV": 0.73, "alignment": "staggered (type II), with the lower conduction edge in HfO₂ and the higher valence edge in RbSmO₂"}, "standard_errors": {}, "definitions": {"valence_offset_eV": "The film's valence edge less the substrate's.", "conduction_offset_eV": "The film's conduction edge less the substrate's.", "work_of_separation_J_per_m2": "The energy to part the interface into two relaxed slabs, with the film still strained.", "shortest_distance_across_A": "The shortest distance between an atom of the substrate and one of the film.", "interface_dipole_eV": "How far joining raises the film's levels against the substrate's, from where a common vacuum level puts them."}, "search": ["the learned potential PET-MAD, with D3's dispersion, relaxed 32 placings, and has a work of separation of 0.66 J/m² for this one", "RbSmO₂(0001) is made neutral by a partly filled outer plane, and ends, before relaxing and in 2 cells of its face, in Rb, O₂ at 2.1 Å", "HfO₂ ends, before relaxing and in one cell of its face, in O₂, Hf₂ at 0.9 Å, O₂ at 1.6 Å, O₂ at 3.1 Å", "the potential has no spin, and was given Y in place of Sm"], "other_endings": [], "bonding": "shortest distance across 3.23 Å (O–Rb, the film's atom first); contacts within 1.17 times their covalent radii and 0.7 Å of both atoms' shortest: O–Rb 9.0 per nm² at 3.23–3.24 Å", "structure": {"cell_A": [[-1.786, 3.093, 0.0], [-5.358, -3.093, 0.0], [0.0, 0.0, 56.0]], "symbols": "Rb O O Sm Sm O O Rb Rb O O Sm Sm O O Rb Rb O O Sm Sm O O Rb O O Hf Hf O O O O Hf Hf O O O O Hf Hf O O O O Hf Hf O O O O Hf Hf O O O O Hf Hf O O O O Hf Hf O O", "substrate_atoms": 24, "positions_from_the_learned_potential_A": [[-3.7, -0.08, 7.55], [-5.32, -1.01, 9.48], [-1.86, -1.07, 9.36], [-1.78, 1.04, 10.44], [-3.59, -2.07, 10.57], [-3.55, 0.01, 11.66], [-0.04, -0.02, 11.61], [-1.79, -1.03, 13.69], [-5.36, -1.03, 13.69], [-3.57, -2.06, 15.77], [-1.79, 1.03, 15.77], [-0.0, 0.0, 16.94], [-3.57, 0.0, 16.94], [-1.79, -1.03, 18.12], [-5.36, -1.03, 18.12], [-1.79, 1.03, 20.2], [-3.57, -2.06, 20.2], [-3.6, -0.01, 22.13], [-5.34, -3.08, 22.18], [-5.4, -1.04, 23.42], [-1.79, -1.03, 23.3], [-1.85, 1.01, 24.34], [-3.53, -2.03, 24.43], [-3.52, 0.05, 26.37], [-3.15, 0.26, 48.45], [-5.18, -2.96, 48.25], [-3.27, -1.86, 47.52], [-1.53, 1.2, 47.59], [-4.9, -0.74, 46.91], [-1.65, -0.93, 46.69], [-1.37, 1.29, 45.52], [-3.48, -1.98, 45.27], [-1.55, -0.86, 44.64], [-5.12, -0.87, 44.65], [-3.17, 0.26, 44.04], [-5.29, -3.03, 43.77], [-4.98, -0.79, 42.57], [-1.77, -0.99, 42.28], [-5.19, -2.97, 41.7], [-3.38, 0.14, 41.66], [-1.44, 1.26, 41.09], [-3.58, -2.04, 40.8], [-3.25, 0.21, 39.6], [-0.04, 0.01, 39.32], [-3.45, -1.97, 38.74], [-1.64, 1.14, 38.7], [-5.06, -0.84, 38.13], [-1.85, -1.04, 37.83], [-1.52, 1.21, 36.64], [-3.66, -2.08, 36.35], [-1.72, -0.97, 35.78], [-5.27, -0.95, 35.73], [-3.33, 0.16, 35.16], [-0.11, -0.04, 34.87], [-5.18, -0.91, 33.65], [-1.89, -1.07, 33.36], [-5.34, -3.05, 32.83], [-3.56, 0.03, 32.81], [-1.6, 1.17, 32.1], [-3.71, -2.13, 31.93], [-3.44, 0.08, 30.73], [-0.15, -0.05, 30.43], [-3.58, -2.05, 29.88], [-1.83, 1.05, 29.94], [-5.23, -0.93, 29.11], [-3.72, 1.96, 28.94]], "relaxed_positions_A": [[-3.7, -0.08, 7.55], [-5.32, -1.01, 9.48], [-1.86, -1.07, 9.36], [-1.78, 1.04, 10.44], [-3.59, -2.07, 10.57], [-3.55, 0.01, 11.66], [-0.04, -0.02, 11.61], [-1.79, -1.03, 13.69], [-5.36, -1.03, 13.69], [-3.57, -2.06, 15.77], [-1.79, 1.03, 15.77], [0.0, 0.0, 16.94], [-3.57, 0.0, 16.94], [-1.79, -1.03, 18.12], [-5.36, -1.03, 18.12], [-1.79, 1.03, 20.2], [-3.57, -2.06, 20.2], [-3.62, -0.02, 22.23], [-5.32, -3.07, 22.29], [-5.38, -1.04, 23.53], [-1.79, -1.03, 23.35], [-1.85, 0.99, 24.52], [-3.5, -2.02, 24.65], [-3.46, 0.07, 26.4], [-3.13, 0.27, 48.46], [-5.16, -2.96, 48.26], [-3.25, -1.85, 47.53], [-1.51, 1.21, 47.6], [-4.88, -0.73, 46.92], [-1.63, -0.93, 46.7], [-1.36, 1.3, 45.53], [-3.46, -1.98, 45.28], [-1.53, -0.86, 44.65], [-5.1, -0.86, 44.66], [-3.16, 0.26, 44.05], [-5.27, -3.03, 43.78], [-4.97, -0.79, 42.58], [-1.76, -0.99, 42.29], [-5.17, -2.96, 41.71], [-3.36, 0.15, 41.67], [-1.43, 1.26, 41.1], [-3.57, -2.03, 40.81], [-3.24, 0.21, 39.61], [-0.02, 0.01, 39.33], [-3.44, -1.96, 38.75], [-1.63, 1.15, 38.71], [-5.05, -0.83, 38.14], [-1.83, -1.03, 37.84], [-1.5, 1.21, 36.65], [-3.65, -2.08, 36.36], [-1.7, -0.96, 35.79], [-5.25, -0.95, 35.74], [-3.31, 0.17, 35.17], [-0.1, -0.03, 34.88], [-5.15, -0.89, 33.68], [-1.9, -1.07, 33.4], [-5.33, -3.05, 32.81], [-3.54, 0.05, 32.8], [-1.6, 1.17, 32.16], [-3.7, -2.12, 31.93], [-3.42, 0.1, 30.76], [-0.18, -0.07, 30.52], [-3.56, -2.03, 29.87], [-1.82, 1.06, 29.92], [-5.26, -0.95, 29.22], [-3.72, 1.97, 28.99]], "largest_force_eV_per_A": 0.024}, "notes_on_the_results": {"warnings": ["Alone, the slab of RbSmO₂ has states deep in its gap, as a face that isn't fully reconstructed does. Its bare levels, the dipole and the work may therefore be far from a real surface's, and so may the line-up where the crystals hardly bond."]}, "run_times": ["structure search with the learned potential PET-MAD and D3 (66 atoms): 258 s on 16 vCPUs (AMD EPYC).", "r²SCAN+rVV10 potentials and edges of a bulk crystal in our DFT code, 2 runs (4 to 6 atoms): 4 to 6 s each on 16 vCPUs (AMD EPYC, Intel Xeon).", "HSE06 band edges of a bulk crystal in our DFT code (4 atoms): 40 s on 16 vCPUs (AMD EPYC).", "HSE06 band edges of a bulk crystal in our DFT code (6 atoms): 7 s on 16 vCPUs (AMD EPYC).", "r²SCAN+rVV10 relaxation of a slab in our DFT code, 3 runs (24 to 66 atoms): 47 to 691 s each on 16 vCPUs (AMD EPYC).", "r²SCAN+rVV10 single point of a slab in our DFT code, 3 runs (24 to 66 atoms): 9 to 172 s each on 16 vCPUs (AMD EPYC)."]}